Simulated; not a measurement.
{"series": "Thermal ALD on Ir(111) from Ir(EtCp)(CO)2", "what_changes": "the co-reactant", "about": "These values are gathered from the members' own records, and the series may have further members that aren't given here. A pair of members is compared in the methods that have both. The methods disagree on it if two put it in opposite orders, each by more than any stated margin, and it's otherwise too close to tell if one is within that margin. Signs are counted likewise. A percentage is null where the mean size is within the margin. Agreement between methods doesn't show that they're right.", "quantities": [{"quantity": "the lowest temperature at which the film grows, limited or not, in K", "methods_and_checks": ["Our own mean-field simulations of thermal ALD on one face of the film, every 25 °C from 50 to 650 °C, with rate constants from plane-wave DFT: rev-vdW-DF2's structures and vibrations, and each functional's single points. Doses are 10 Pa of the precursor for 2 s and 100 Pa of each co-reactant for 10 s. optB88-vdW is close kin to rev-vdW-DF2, and RPBE has no dispersion, which can give a molecule a false barrier to landing. The model has only the film's own surface and buries free carbon only where a quantity says so, so it can miss the decomposition that ends a real window. It assumes that by-products never return, so that an uphill cycle can run, that a dose of Si or B limits itself, and that just one layer of a compound film can react in a cycle, and mixes freely. It also assumes that H and a co-reactant's own species don't crowd the precursor's, though in DFT's layers they do. Many windows rest on that, so a note gives rev-vdW-DF2's value with shared crowding where it differs. Each cycle has its own list of steps, whose choice can change a carbon-bearing precursor's growth hundreds of times, and decide whether there is any. A full layer can jam, since a step's products need their whole size in it, which can give a false lack of growth. Growth can be very sensitive to those sizes: making one residue 7% smaller cut one cycle's a hundredfold, and giving fragments that differ only in H their own sizes, in place of one, moved some onsets by over 200 K, in several functionals alike. Growth counts as the film's where it's near its composition, the precursor doesn't go on depositing with its residues, and no one foreign solid stays favoured, with over one atom a nm² of its foreign elements on the face, through all the doses (in unlimited growth, the precursor's) of the last cycle, or of most of the last ones where they swing. One usually is after some dose, so a real film may be impure. Growth doesn't count as self-limited where a longer dose of the precursor, or of a co-reactant with Al or Zn, was found to raise the deposit steeply, to several layers. All four functionals put every checked deposition from a halide, a carbonyl or RuO4 too far uphill, by about half of its enthalpy's mean size, so a lack of growth, or etching, may be false even where they agree. This model missed our pass mark against published processes (70% of each outcome right, and temperatures within 50 K, better than guessing their median and 75% in order). So did an earlier version, whose cases guided its changes. It ran at its own doses, on flat faces, and is fitted to no case, but wasn't built blind to any. Growth counted, self-limited or not, at any temperature that the paper tried, unless one foreign solid stayed favoured. The figures are rev-vdW-DF2's. Its new cases are too few for a pass. Of 6 processes that grew the metal, it grew it in 3, but all of those are just old cases with one more dose. In 6 that grew an oxide or a nitride, it grew no metal, but nothing else either. For 7 precursors, its temperatures of decomposition were a mean 219 K from the published ones (42% of the absolute temperature; +162 K with its sign), or 120 K (23%; +40 K) if their carbon can become graphite, against 85 K for guessing their median. Many of the published ones are only upper bounds, and one is disputed. On the old cases, which are no test of the changes, it grew the metal in 19 of the 24 that did (RPBE in 4, and rev-vdW-DF2 in 2 if every adsorbate crowds every other), and wrongly in 3 of the 11 that didn't. It was off by 78 K (16%; +58 K) in 18 lowest reported temperatures of growth, against 47 K for guessing, and by 267 K (50%; +255 K) in 8 of decomposition, or 126 K (24%; +37 K) with graphite, against 86 K. Temperatures outside 50 to 650 °C count as those ends, and without graphite 9 of the 15 precursors didn't decompose below 650 °C. Most of the processes that grew the metal burn the ligands of Ru, Rh or Ir, and none confirms the model's growth from a chloride, or of a silicide or an aluminide. The model also missed our pass mark on published processes for Co, Cu, Ni, Pt, W and four nitrides, with no silicide or aluminide among them. They were listed beforehand, but the model was then changed after runs on closely related cycles, and a few weren't calculated. In rev-vdW-DF2 it grew the metal in 13 of 15 that did (7 if every adsorbate crowds every other, and 4 in RPBE), though two of those were only a Cu precursor's own decomposition. The count stayed at 13 until more of nitrogen's steps were added, which made it 14, but that came after these results had been seen, so the gain is no test. It grew the metal in just 2 of 12 more that had been set aside as poorer tests. It grew a conducting nitride in 2 of 10 that did, and only from 450 °C. Of 28 that gave an oxide, another nitride or nothing, it wrongly grew the conductor in 11 (4 with that crowding), and nothing in 14. With O₂ or O₃ as the only co-reactant, all 12 processes of Co, Cu, Ni and W really gave oxides, but it gave the metal in 7. It was off by a mean 122 K (23% of the absolute temperature; +89 K with its sign) in 11 lowest reported temperatures of growth, most of all on the nitrides, against 79 K for guessing their median. In 11 temperatures of decomposition, many only bounds and none on Cu or Ni, it was off by 264 K (51%; +264 K), or 135 K (26%; +84 K) with graphite, against 66 K. Those figures count as 650 °C the 2 that didn't grow below that, and the 7 that didn't decompose (1 with graphite)."], "members": [{"member": "(CH3)2NNH2", "note": "None up to 923 K in rev-vdW-DF2, r²SCAN+rVV10, optB88-vdW and RPBE. With shared crowding, 423 K. The cycles already deposit from 498 K in rev-vdW-DF2 (solid C), 623 K in r²SCAN+rVV10 (solid C), 473 K in optB88-vdW (solid C) and 598 K in RPBE (solid C), and only the favouring of that solid keeps this from counting. How much of it would form wasn't calculated. At 475 °C in rev-vdW-DF2; 500 °C in r²SCAN+rVV10; 375 °C in optB88-vdW the deposit rises in step with the precursor's dose, though the precursor alone deposits almost nothing. That run has only the shared steps, and may crowd the precursor's own O, N or Si differently, so either result may be false. As the precursor lands, a ligand already lets go of much of its hold on the metal, so its binding includes that, and its first barriers aren't those of the whole molecule. Whether a search finds such a form is partly chance, and can make similar precursors' binding differ by over 2 eV. The precursor's carbon has no sink in the model's main runs, so any that stays shuts the face, and limits the growth by assumption. A lack of deposition by the precursor alone, or a window's upper end, is therefore no sign that it's stable. In the other limit, if its carbon can also become graphite with no barrier, which may be too easy, the precursor alone first goes on depositing at 225 °C in rev-vdW-DF2. Only bare C atoms and chains become graphite, so any other fragments can jam the face, and delay that by over 100 K. Growth counts as self-limited at 250 to 375 and 425 to 450 °C in rev-vdW-DF2, though it's unlimited at a lower temperature. Only thresholds tell the two apart, so it may still rise in step with the dose."}, {"member": "(CH3)3CNH2", "note": "None up to 923 K in rev-vdW-DF2, r²SCAN+rVV10, optB88-vdW and RPBE. With shared crowding, 373 K. The cycles already deposit from 523 K in rev-vdW-DF2 (solid C), 473 K in optB88-vdW (solid C) and 573 K in RPBE (solid C), and only the favouring of that solid keeps this from counting. How much of it would form wasn't calculated. As the precursor lands, a ligand already lets go of much of its hold on the metal, so its binding includes that, and its first barriers aren't those of the whole molecule. Whether a search finds such a form is partly chance, and can make similar precursors' binding differ by over 2 eV. The precursor's carbon has no sink in the model's main runs, so any that stays shuts the face, and limits the growth by assumption. A lack of deposition by the precursor alone, or a window's upper end, is therefore no sign that it's stable. In the other limit, if its carbon can also become graphite with no barrier, which may be too easy, the precursor alone first goes on depositing at 225 °C in rev-vdW-DF2. Only bare C atoms and chains become graphite, so any other fragments can jam the face, and delay that by over 100 K. Growth counts as self-limited at 300 to 350 °C in rev-vdW-DF2; 325 to 425 °C in optB88-vdW, though it's unlimited at a lower temperature. Only thresholds tell the two apart, so it may still rise in step with the dose. "}, {"member": "CH3CH(CH3)OH", "note": "None up to 923 K in rev-vdW-DF2, r²SCAN+rVV10, optB88-vdW and RPBE. With shared crowding, 373 K. The cycles already deposit from 523 K in rev-vdW-DF2 (solid C), 473 K in optB88-vdW (solid C) and 573 K in RPBE (solid C), and only the favouring of that solid keeps this from counting. How much of it would form wasn't calculated. At 575 °C in rev-vdW-DF2 the deposit rises in step with the precursor's dose, though the precursor alone deposits almost nothing. That run has only the shared steps, and may crowd the precursor's own O, N or Si differently, so either result may be false. As the precursor lands, a ligand already lets go of much of its hold on the metal, so its binding includes that, and its first barriers aren't those of the whole molecule. Whether a search finds such a form is partly chance, and can make similar precursors' binding differ by over 2 eV. The precursor's carbon has no sink in the model's main runs, so any that stays shuts the face, and limits the growth by assumption. A lack of deposition by the precursor alone, or a window's upper end, is therefore no sign that it's stable. In the other limit, if its carbon can also become graphite with no barrier, which may be too easy, the precursor alone first goes on depositing at 225 °C in rev-vdW-DF2. Only bare C atoms and chains become graphite, so any other fragments can jam the face, and delay that by over 100 K. Growth counts as self-limited at 300 to 375 °C in rev-vdW-DF2; 325 to 425 °C in optB88-vdW, though it's unlimited at a lower temperature. Only thresholds tell the two apart, so it may still rise in step with the dose. "}, {"member": "CH3CH2I and then H2", "note": "None up to 923 K in rev-vdW-DF2, optB88-vdW and RPBE. The cycles already deposit from 473 K in rev-vdW-DF2 (solid C), 573 K in r²SCAN+rVV10 (solid C), 373 K in optB88-vdW (solid C) and 573 K in RPBE (solid C), and only the favouring of that solid keeps this from counting. How much of it would form wasn't calculated. At 575 °C in rev-vdW-DF2; 600 to 650 °C in r²SCAN+rVV10 the deposit rises in step with the precursor's dose, though the precursor alone deposits almost nothing. That run has only the shared steps, and may crowd the precursor's own O, N or Si differently, so either result may be false. As the precursor lands, a ligand already lets go of much of its hold on the metal, so its binding includes that, and its first barriers aren't those of the whole molecule. Whether a search finds such a form is partly chance, and can make similar precursors' binding differ by over 2 eV. The precursor's carbon has no sink in the model's main runs, so any that stays shuts the face, and limits the growth by assumption. A lack of deposition by the precursor alone, or a window's upper end, is therefore no sign that it's stable. In the other limit, if its carbon can also become graphite with no barrier, which may be too easy, the precursor alone first goes on depositing at 225 °C in rev-vdW-DF2. Only bare C atoms and chains become graphite, so any other fragments can jam the face, and delay that by over 100 K. Growth counts as self-limited at 325 and 375 to 525 °C in rev-vdW-DF2, though it's unlimited at a lower temperature. Only thresholds tell the two apart, so it may still rise in step with the dose. ", "r²SCAN+rVV10": 598.0}, {"member": "CH3CH2OH", "note": "None up to 923 K in rev-vdW-DF2, r²SCAN+rVV10, optB88-vdW and RPBE. The cycles already deposit from 523 K in rev-vdW-DF2 (solid C), 923 K in r²SCAN+rVV10 (solid C), 473 K in optB88-vdW (solid C) and 573 K in RPBE (solid C), and only the favouring of that solid keeps this from counting. How much of it would form wasn't calculated. At 575 °C in rev-vdW-DF2; 650 °C in r²SCAN+rVV10 the deposit rises in step with the precursor's dose, though the precursor alone deposits almost nothing. That run has only the shared steps, and may crowd the precursor's own O, N or Si differently, so either result may be false. As the precursor lands, a ligand already lets go of much of its hold on the metal, so its binding includes that, and its first barriers aren't those of the whole molecule. Whether a search finds such a form is partly chance, and can make similar precursors' binding differ by over 2 eV. The precursor's carbon has no sink in the model's main runs, so any that stays shuts the face, and limits the growth by assumption. A lack of deposition by the precursor alone, or a window's upper end, is therefore no sign that it's stable. In the other limit, if its carbon can also become graphite with no barrier, which may be too easy, the precursor alone first goes on depositing at 225 °C in rev-vdW-DF2. Only bare C atoms and chains become graphite, so any other fragments can jam the face, and delay that by over 100 K. Growth counts as self-limited at 300 to 375 and 550 °C in rev-vdW-DF2; 325 to 425 °C in optB88-vdW, though it's unlimited at a lower temperature. Only thresholds tell the two apart, so it may still rise in step with the dose. "}, {"member": "CH3OH", "note": "None up to 923 K in rev-vdW-DF2, r²SCAN+rVV10, optB88-vdW and RPBE. The cycles already deposit from 498 K in rev-vdW-DF2 (solid C), 898 K in r²SCAN+rVV10 (solid C), 473 K in optB88-vdW (solid C) and 573 K in RPBE (solid C), and only the favouring of that solid keeps this from counting. How much of it would form wasn't calculated. At 550 to 575 °C in rev-vdW-DF2 the deposit rises in step with the precursor's dose, though the precursor alone deposits almost nothing. That run has only the shared steps, and may crowd the precursor's own O, N or Si differently, so either result may be false. As the precursor lands, a ligand already lets go of much of its hold on the metal, so its binding includes that, and its first barriers aren't those of the whole molecule. Whether a search finds such a form is partly chance, and can make similar precursors' binding differ by over 2 eV. The precursor's carbon has no sink in the model's main runs, so any that stays shuts the face, and limits the growth by assumption. A lack of deposition by the precursor alone, or a window's upper end, is therefore no sign that it's stable. In the other limit, if its carbon can also become graphite with no barrier, which may be too easy, the precursor alone first goes on depositing at 225 °C in rev-vdW-DF2. Only bare C atoms and chains become graphite, so any other fragments can jam the face, and delay that by over 100 K. Growth counts as self-limited at 300 to 325 and 525 °C in rev-vdW-DF2; 325 to 350 °C in optB88-vdW, though it's unlimited at a lower temperature. Only thresholds tell the two apart, so it may still rise in step with the dose. "}, {"member": "H2", "note": "None up to 923 K in rev-vdW-DF2, optB88-vdW and RPBE. With shared crowding, 373 K. The cycles already deposit from 473 K in rev-vdW-DF2 (solid C), 548 K in r²SCAN+rVV10 (solid C), 348 K in optB88-vdW (solid C) and 598 K in RPBE (solid C), and only the favouring of that solid keeps this from counting. How much of it would form wasn't calculated. At 575 °C in rev-vdW-DF2; 600 to 650 °C in r²SCAN+rVV10 the deposit rises in step with the precursor's dose, though the precursor alone deposits almost nothing. That run has only the shared steps, and may crowd the precursor's own O, N or Si differently, so either result may be false. As the precursor lands, a ligand already lets go of much of its hold on the metal, so its binding includes that, and its first barriers aren't those of the whole molecule. Whether a search finds such a form is partly chance, and can make similar precursors' binding differ by over 2 eV. The precursor's carbon has no sink in the model's main runs, so any that stays shuts the face, and limits the growth by assumption. A lack of deposition by the precursor alone, or a window's upper end, is therefore no sign that it's stable. In the other limit, if its carbon can also become graphite with no barrier, which may be too easy, the precursor alone first goes on depositing at 225 °C in rev-vdW-DF2. Only bare C atoms and chains become graphite, so any other fragments can jam the face, and delay that by over 100 K. Growth counts as self-limited at 300 to 550 °C in r²SCAN+rVV10; 100 and 150 to 200 °C in optB88-vdW, though it's unlimited at a lower temperature. Only thresholds tell the two apart, so it may still rise in step with the dose. Growth counts as self-limited at 375 to 450 °C in rev-vdW-DF2, but may not be saturated, since at up to 100 K less the deposit rises steeply with a longer dose.", "r²SCAN+rVV10": 598.0}, {"member": "H2O", "note": "None up to 923 K in optB88-vdW and RPBE. With shared crowding, 373 K. The cycles already deposit from 498 K in rev-vdW-DF2 (solid C), 548 K in r²SCAN+rVV10 (solid C), 448 K in optB88-vdW (solid C) and 573 K in RPBE (solid C), and only the favouring of that solid keeps this from counting. How much of it would form wasn't calculated. At 375 °C rev-vdW-DF2 favours solid C after Ir(EtCp)(CO)2, by 1.01 eV an atom. The model keeps such atoms on top, for another dose to remove, so a real film may be less pure, or that solid. At 600 to 650 °C in r²SCAN+rVV10 the deposit rises in step with the precursor's dose, though the precursor alone deposits almost nothing. That run has only the shared steps, and may crowd the precursor's own O, N or Si differently, so either result may be false. As the precursor lands, a ligand already lets go of much of its hold on the metal, so its binding includes that, and its first barriers aren't those of the whole molecule. Whether a search finds such a form is partly chance, and can make similar precursors' binding differ by over 2 eV. The precursor's carbon has no sink in the model's main runs, so any that stays shuts the face, and limits the growth by assumption. A lack of deposition by the precursor alone, or a window's upper end, is therefore no sign that it's stable. In the other limit, if its carbon can also become graphite with no barrier, which may be too easy, the precursor alone first goes on depositing at 225 °C in rev-vdW-DF2. Only bare C atoms and chains become graphite, so any other fragments can jam the face, and delay that by over 100 K. Growth counts as self-limited at 250 to 325 and 400 to 575 °C in rev-vdW-DF2; 350 to 550 °C in r²SCAN+rVV10, though it's unlimited at a lower temperature. Only thresholds tell the two apart, so it may still rise in step with the dose.", "rev-vdW-DF2": 623.0, "r²SCAN+rVV10": 623.0}, {"member": "H2O2", "note": "None up to 923 K in optB88-vdW and RPBE. With shared crowding, none. The cycles already deposit from 473 K in rev-vdW-DF2 (solid C), 523 K in r²SCAN+rVV10 (solid C) and 423 K in optB88-vdW (solid C), and only the favouring of that solid keeps this from counting. How much of it would form wasn't calculated. At 375 °C rev-vdW-DF2 favours solid C after Ir(EtCp)(CO)2, by 1.01 eV an atom; and IrO2 after H2O2, by 0.35 eV an atom. The model keeps such atoms on top, for another dose to remove, so a real film may be less pure, or that solid. At 600 °C in r²SCAN+rVV10 the deposit rises in step with the precursor's dose, though the precursor alone deposits almost nothing. That run has only the shared steps, and may crowd the precursor's own O, N or Si differently, so either result may be false. As the precursor lands, a ligand already lets go of much of its hold on the metal, so its binding includes that, and its first barriers aren't those of the whole molecule. Whether a search finds such a form is partly chance, and can make similar precursors' binding differ by over 2 eV. The precursor's carbon has no sink in the model's main runs, so any that stays shuts the face, and limits the growth by assumption. A lack of deposition by the precursor alone, or a window's upper end, is therefore no sign that it's stable. In the other limit, if its carbon can also become graphite with no barrier, which may be too easy, the precursor alone first goes on depositing at 225 °C in rev-vdW-DF2. Only bare C atoms and chains become graphite, so any other fragments can jam the face, and delay that by over 100 K. IrO2 or IrO3 leaves as fast as its vapour pressure in the model allows at 325 to 600 and 650 °C in rev-vdW-DF2; 500 to 650 °C in r²SCAN+rVV10; 350 to 650 °C in optB88-vdW. That rate is an upper bound, and the pressure can be several powers of ten off, so any etching, onset or end of growth there is unsure. Up to 400 °C the film is etched as IrO3 in only some functionals (100 to 400 °C in RPBE), so that may be their error. At 100 °C that gas's vapour pressure is about 1e-16 Pa in rev-vdW-DF2, 1e-25 Pa in r²SCAN+rVV10, 1e-17 Pa in optB88-vdW and 1e3 Pa in RPBE.", "rev-vdW-DF2": 598.0, "r²SCAN+rVV10": 623.0}, {"member": "HCHO", "note": "None up to 923 K in rev-vdW-DF2, r²SCAN+rVV10, optB88-vdW and RPBE. The cycles already deposit from 373 K in rev-vdW-DF2 (solid C), 398 K in r²SCAN+rVV10 (solid C), 373 K in optB88-vdW (solid C) and 598 K in RPBE (solid C), and only the favouring of that solid keeps this from counting. How much of it would form wasn't calculated. At 575 °C in rev-vdW-DF2; 650 °C in r²SCAN+rVV10 the deposit rises in step with the precursor's dose, though the precursor alone deposits almost nothing. That run has only the shared steps, and may crowd the precursor's own O, N or Si differently, so either result may be false. As the precursor lands, a ligand already lets go of much of its hold on the metal, so its binding includes that, and its first barriers aren't those of the whole molecule. Whether a search finds such a form is partly chance, and can make similar precursors' binding differ by over 2 eV. The precursor's carbon has no sink in the model's main runs, so any that stays shuts the face, and limits the growth by assumption. A lack of deposition by the precursor alone, or a window's upper end, is therefore no sign that it's stable. In the other limit, if its carbon can also become graphite with no barrier, which may be too easy, the precursor alone first goes on depositing at 225 °C in rev-vdW-DF2. Only bare C atoms and chains become graphite, so any other fragments can jam the face, and delay that by over 100 K. Growth counts as self-limited at 275 to 325 °C in rev-vdW-DF2; 325 to 375 °C in optB88-vdW, though it's unlimited at a lower temperature. Only thresholds tell the two apart, so it may still rise in step with the dose. "}, {"member": "HCOOH", "note": "None up to 923 K in optB88-vdW and RPBE. With shared crowding, 373 K. The cycles already deposit from 498 K in rev-vdW-DF2 (solid C), 748 K in r²SCAN+rVV10 (solid C), 348 K in optB88-vdW (solid C) and 598 K in RPBE (solid C), and only the favouring of that solid keeps this from counting. How much of it would form wasn't calculated. At 575 °C in rev-vdW-DF2; 600 to 650 °C in r²SCAN+rVV10 the deposit rises in step with the precursor's dose, though the precursor alone deposits almost nothing. That run has only the shared steps, and may crowd the precursor's own O, N or Si differently, so either result may be false. As the precursor lands, a ligand already lets go of much of its hold on the metal, so its binding includes that, and its first barriers aren't those of the whole molecule. Whether a search finds such a form is partly chance, and can make similar precursors' binding differ by over 2 eV. The precursor's carbon has no sink in the model's main runs, so any that stays shuts the face, and limits the growth by assumption. A lack of deposition by the precursor alone, or a window's upper end, is therefore no sign that it's stable. In the other limit, if its carbon can also become graphite with no barrier, which may be too easy, the precursor alone first goes on depositing at 225 °C in rev-vdW-DF2. Only bare C atoms and chains become graphite, so any other fragments can jam the face, and delay that by over 100 K. Growth counts as self-limited at 275 to 325, 375 to 400, 450 to 475 and 525 to 550 °C in rev-vdW-DF2; 325 to 350 °C in optB88-vdW, though it's unlimited at a lower temperature. Only thresholds tell the two apart, so it may still rise in step with the dose. At 575 °C in r²SCAN+rVV10 the cycles don't settle, but swing, and their mean is given. Such swings need the model's uniform layer, and may not be real.", "rev-vdW-DF2": 798.0, "r²SCAN+rVV10": 848.0}, {"member": "HI and then H2", "note": "None up to 923 K in rev-vdW-DF2, optB88-vdW and RPBE. With shared crowding, 373 K. The cycles already deposit from 473 K in rev-vdW-DF2 (solid C), 573 K in r²SCAN+rVV10 (solid C), 348 K in optB88-vdW (solid C) and 598 K in RPBE (solid C), and only the favouring of that solid keeps this from counting. How much of it would form wasn't calculated. At 575 °C in rev-vdW-DF2; 600 to 650 °C in r²SCAN+rVV10 the deposit rises in step with the precursor's dose, though the precursor alone deposits almost nothing. That run has only the shared steps, and may crowd the precursor's own O, N or Si differently, so either result may be false. As the precursor lands, a ligand already lets go of much of its hold on the metal, so its binding includes that, and its first barriers aren't those of the whole molecule. Whether a search finds such a form is partly chance, and can make similar precursors' binding differ by over 2 eV. The precursor's carbon has no sink in the model's main runs, so any that stays shuts the face, and limits the growth by assumption. A lack of deposition by the precursor alone, or a window's upper end, is therefore no sign that it's stable. In the other limit, if its carbon can also become graphite with no barrier, which may be too easy, the precursor alone first goes on depositing at 225 °C in rev-vdW-DF2. Only bare C atoms and chains become graphite, so any other fragments can jam the face, and delay that by over 100 K. Growth counts as self-limited at 100 and 150 to 200 °C in optB88-vdW, though it's unlimited at a lower temperature. Only thresholds tell the two apart, so it may still rise in step with the dose. Growth counts as self-limited at 375 and 425 to 500 °C in rev-vdW-DF2, but may not be saturated, since at up to 100 K less the deposit rises steeply with a longer dose.", "r²SCAN+rVV10": 598.0}, {"member": "N2H4", "note": "None up to 923 K in optB88-vdW and RPBE. With shared crowding, none. The cycles already deposit from 498 K in rev-vdW-DF2 (solid C), 573 K in r²SCAN+rVV10 (solid C), 373 K in optB88-vdW (solid C) and 598 K in RPBE (solid C), and only the favouring of that solid keeps this from counting. How much of it would form wasn't calculated. At 400 °C rev-vdW-DF2 favours solid C after Ir(EtCp)(CO)2, by 0.99 eV an atom. The model keeps such atoms on top, for another dose to remove, so a real film may be less pure, or that solid. At 600 to 650 °C in r²SCAN+rVV10 the deposit rises in step with the precursor's dose, though the precursor alone deposits almost nothing. That run has only the shared steps, and may crowd the precursor's own O, N or Si differently, so either result may be false. As the precursor lands, a ligand already lets go of much of its hold on the metal, so its binding includes that, and its first barriers aren't those of the whole molecule. Whether a search finds such a form is partly chance, and can make similar precursors' binding differ by over 2 eV. The precursor's carbon has no sink in the model's main runs, so any that stays shuts the face, and limits the growth by assumption. A lack of deposition by the precursor alone, or a window's upper end, is therefore no sign that it's stable. In the other limit, if its carbon can also become graphite with no barrier, which may be too easy, the precursor alone first goes on depositing at 225 °C in rev-vdW-DF2. Only bare C atoms and chains become graphite, so any other fragments can jam the face, and delay that by over 100 K. Growth counts as self-limited at 325 °C in optB88-vdW, though it's unlimited at a lower temperature. Only thresholds tell the two apart, so it may still rise in step with the dose. At 350 °C in rev-vdW-DF2 the cycles don't settle, but swing, and their mean is given. Such swings need the model's uniform layer, and may not be real. Near or below the simulated amounts of NH*, DFT's layers rebuild the face or react, so their saturation is unsure, and a real face may go on reacting.", "rev-vdW-DF2": 648.0, "r²SCAN+rVV10": 698.0}, {"member": "N2O", "note": "None up to 923 K in optB88-vdW and RPBE. With shared crowding, none. The cycles already deposit from 473 K in rev-vdW-DF2 (solid C), 548 K in r²SCAN+rVV10 (solid C), 448 K in optB88-vdW (solid C) and 573 K in RPBE (solid C), and only the favouring of that solid keeps this from counting. How much of it would form wasn't calculated. At 375 °C rev-vdW-DF2 favours solid C after Ir(EtCp)(CO)2, by 1.01 eV an atom; and IrO2 after N2O, by 0.14 eV an atom. The model keeps such atoms on top, for another dose to remove, so a real film may be less pure, or that solid. At 575 °C in rev-vdW-DF2; 600 to 650 °C in r²SCAN+rVV10 the deposit rises in step with the precursor's dose, though the precursor alone deposits almost nothing. That run has only the shared steps, and may crowd the precursor's own O, N or Si differently, so either result may be false. As the precursor lands, a ligand already lets go of much of its hold on the metal, so its binding includes that, and its first barriers aren't those of the whole molecule. Whether a search finds such a form is partly chance, and can make similar precursors' binding differ by over 2 eV. The precursor's carbon has no sink in the model's main runs, so any that stays shuts the face, and limits the growth by assumption. A lack of deposition by the precursor alone, or a window's upper end, is therefore no sign that it's stable. In the other limit, if its carbon can also become graphite with no barrier, which may be too easy, the precursor alone first goes on depositing at 225 °C in rev-vdW-DF2. Only bare C atoms and chains become graphite, so any other fragments can jam the face, and delay that by over 100 K. IrO3 leaves as fast as its vapour pressure in the model allows at 350 to 400 °C in rev-vdW-DF2; 500 to 625 °C in r²SCAN+rVV10; 350 to 475 °C in optB88-vdW. That rate is an upper bound, and the pressure can be several powers of ten off, so any etching, onset or end of growth there is unsure. Growth counts as self-limited at 400 to 450 °C in rev-vdW-DF2, but may not be saturated, since at up to 100 K less the deposit rises steeply with a longer dose.", "rev-vdW-DF2": 623.0, "r²SCAN+rVV10": 623.0}, {"member": "NH3", "note": "None up to 923 K in optB88-vdW and RPBE. With shared crowding, 373 K. The cycles already deposit from 498 K in rev-vdW-DF2 (solid C), 648 K in r²SCAN+rVV10 (solid C), 473 K in optB88-vdW (solid C) and 573 K in RPBE (solid C), and only the favouring of that solid keeps this from counting. How much of it would form wasn't calculated. At 400 °C rev-vdW-DF2 favours solid C after Ir(EtCp)(CO)2, by 0.99 eV an atom. The model keeps such atoms on top, for another dose to remove, so a real film may be less pure, or that solid. At 600 to 650 °C in r²SCAN+rVV10 the deposit rises in step with the precursor's dose, though the precursor alone deposits almost nothing. That run has only the shared steps, and may crowd the precursor's own O, N or Si differently, so either result may be false. As the precursor lands, a ligand already lets go of much of its hold on the metal, so its binding includes that, and its first barriers aren't those of the whole molecule. Whether a search finds such a form is partly chance, and can make similar precursors' binding differ by over 2 eV. The precursor's carbon has no sink in the model's main runs, so any that stays shuts the face, and limits the growth by assumption. A lack of deposition by the precursor alone, or a window's upper end, is therefore no sign that it's stable. In the other limit, if its carbon can also become graphite with no barrier, which may be too easy, the precursor alone first goes on depositing at 225 °C in rev-vdW-DF2. Only bare C atoms and chains become graphite, so any other fragments can jam the face, and delay that by over 100 K. Growth counts as self-limited at 275 to 500 °C in rev-vdW-DF2; 325 to 350 °C in optB88-vdW, though it's unlimited at a lower temperature. Only thresholds tell the two apart, so it may still rise in step with the dose.", "rev-vdW-DF2": 673.0, "r²SCAN+rVV10": 673.0}, {"member": "NH3 and then H2", "note": "None up to 923 K in optB88-vdW and RPBE. With shared crowding, 373 K. The cycles already deposit from 473 K in rev-vdW-DF2 (solid C), 573 K in r²SCAN+rVV10 (solid C), 423 K in optB88-vdW (solid C) and 573 K in RPBE (solid C), and only the favouring of that solid keeps this from counting. How much of it would form wasn't calculated. At 400 °C rev-vdW-DF2 favours solid C after Ir(EtCp)(CO)2, by 0.99 eV an atom. The model keeps such atoms on top, for another dose to remove, so a real film may be less pure, or that solid. At 575 °C in rev-vdW-DF2; 600 to 650 °C in r²SCAN+rVV10 the deposit rises in step with the precursor's dose, though the precursor alone deposits almost nothing. That run has only the shared steps, and may crowd the precursor's own O, N or Si differently, so either result may be false. As the precursor lands, a ligand already lets go of much of its hold on the metal, so its binding includes that, and its first barriers aren't those of the whole molecule. Whether a search finds such a form is partly chance, and can make similar precursors' binding differ by over 2 eV. The precursor's carbon has no sink in the model's main runs, so any that stays shuts the face, and limits the growth by assumption. A lack of deposition by the precursor alone, or a window's upper end, is therefore no sign that it's stable. In the other limit, if its carbon can also become graphite with no barrier, which may be too easy, the precursor alone first goes on depositing at 225 °C in rev-vdW-DF2. Only bare C atoms and chains become graphite, so any other fragments can jam the face, and delay that by over 100 K. Growth counts as self-limited at 375 to 450 °C in rev-vdW-DF2, but may not be saturated, since at up to 100 K less the deposit rises steeply with a longer dose.", "rev-vdW-DF2": 673.0, "r²SCAN+rVV10": 598.0}, {"member": "O2", "note": "None up to 923 K in optB88-vdW and RPBE. With shared crowding, none. The cycles already deposit from 473 K in rev-vdW-DF2 (solid C), 548 K in r²SCAN+rVV10 (solid C) and 423 K in optB88-vdW (solid C), and only the favouring of that solid keeps this from counting. How much of it would form wasn't calculated. At 375 °C rev-vdW-DF2 favours solid C after Ir(EtCp)(CO)2, by 1.01 eV an atom; and IrO2 after O2, by 0.36 eV an atom. The model keeps such atoms on top, for another dose to remove, so a real film may be less pure, or that solid. At 600 °C in r²SCAN+rVV10 the deposit rises in step with the precursor's dose, though the precursor alone deposits almost nothing. That run has only the shared steps, and may crowd the precursor's own O, N or Si differently, so either result may be false. As the precursor lands, a ligand already lets go of much of its hold on the metal, so its binding includes that, and its first barriers aren't those of the whole molecule. Whether a search finds such a form is partly chance, and can make similar precursors' binding differ by over 2 eV. The precursor's carbon has no sink in the model's main runs, so any that stays shuts the face, and limits the growth by assumption. A lack of deposition by the precursor alone, or a window's upper end, is therefore no sign that it's stable. In the other limit, if its carbon can also become graphite with no barrier, which may be too easy, the precursor alone first goes on depositing at 225 °C in rev-vdW-DF2. Only bare C atoms and chains become graphite, so any other fragments can jam the face, and delay that by over 100 K. IrO2 or IrO3 leaves as fast as its vapour pressure in the model allows at 325 to 650 °C in rev-vdW-DF2; 500 to 650 °C in r²SCAN+rVV10; 350 to 650 °C in optB88-vdW. That rate is an upper bound, and the pressure can be several powers of ten off, so any etching, onset or end of growth there is unsure. Up to 400 °C the film is etched as IrO3 in only some functionals (50 to 400 °C in RPBE), so that may be their error. At 50 °C that gas's vapour pressure is about 1e-21 Pa in rev-vdW-DF2, 1e-30 Pa in r²SCAN+rVV10, 1e-22 Pa in optB88-vdW and 1e2 Pa in RPBE.", "rev-vdW-DF2": 598.0, "r²SCAN+rVV10": 598.0}, {"member": "O2 and then CH3OH", "note": "None up to 923 K in optB88-vdW and RPBE. With shared crowding, none. The cycles already deposit from 473 K in rev-vdW-DF2 (solid C), 548 K in r²SCAN+rVV10 (solid C) and 423 K in optB88-vdW (solid C), and only the favouring of that solid keeps this from counting. How much of it would form wasn't calculated. At 375 °C rev-vdW-DF2 favours solid C after Ir(EtCp)(CO)2, by 0.99 eV an atom; and IrO2 after O2, by 0.36 eV an atom; and C after CH3OH, by 0.78 eV an atom. The model keeps such atoms on top, for another dose to remove, so a real film may be less pure, or that solid. As the precursor lands, a ligand already lets go of much of its hold on the metal, so its binding includes that, and its first barriers aren't those of the whole molecule. Whether a search finds such a form is partly chance, and can make similar precursors' binding differ by over 2 eV. The precursor's carbon has no sink in the model's main runs, so any that stays shuts the face, and limits the growth by assumption. A lack of deposition by the precursor alone, or a window's upper end, is therefore no sign that it's stable. In the other limit, if its carbon can also become graphite with no barrier, which may be too easy, the precursor alone first goes on depositing at 225 °C in rev-vdW-DF2. Only bare C atoms and chains become graphite, so any other fragments can jam the face, and delay that by over 100 K. IrO2 or IrO3 leaves as fast as its vapour pressure in the model allows at 325 to 650 °C in rev-vdW-DF2; 500 to 650 °C in r²SCAN+rVV10; 350 to 650 °C in optB88-vdW. That rate is an upper bound, and the pressure can be several powers of ten off, so any etching, onset or end of growth there is unsure. Up to 400 °C the film is etched as IrO3 in only some functionals (50 to 400 °C in RPBE), so that may be their error. At 50 °C that gas's vapour pressure is about 1e-21 Pa in rev-vdW-DF2, 1e-30 Pa in r²SCAN+rVV10, 1e-22 Pa in optB88-vdW and 1e2 Pa in RPBE.", "rev-vdW-DF2": 598.0, "r²SCAN+rVV10": 598.0}, {"member": "O2 and then H2", "note": "None up to 923 K in optB88-vdW and RPBE. With shared crowding, none. The cycles already deposit from 473 K in rev-vdW-DF2 (solid C) and 423 K in optB88-vdW (solid C), and only the favouring of that solid keeps this from counting. How much of it would form wasn't calculated. At 350 °C rev-vdW-DF2 favours solid C after Ir(EtCp)(CO)2, by 1.00 eV an atom; and IrO2 after O2, by 0.38 eV an atom. The model keeps such atoms on top, for another dose to remove, so a real film may be less pure, or that solid. At 600 °C in r²SCAN+rVV10 the deposit rises in step with the precursor's dose, though the precursor alone deposits almost nothing. That run has only the shared steps, and may crowd the precursor's own O, N or Si differently, so either result may be false. As the precursor lands, a ligand already lets go of much of its hold on the metal, so its binding includes that, and its first barriers aren't those of the whole molecule. Whether a search finds such a form is partly chance, and can make similar precursors' binding differ by over 2 eV. The precursor's carbon has no sink in the model's main runs, so any that stays shuts the face, and limits the growth by assumption. A lack of deposition by the precursor alone, or a window's upper end, is therefore no sign that it's stable. In the other limit, if its carbon can also become graphite with no barrier, which may be too easy, the precursor alone first goes on depositing at 225 °C in rev-vdW-DF2. Only bare C atoms and chains become graphite, so any other fragments can jam the face, and delay that by over 100 K. IrO2 or IrO3 leaves as fast as its vapour pressure in the model allows at 325 to 650 °C in rev-vdW-DF2; 500 to 650 °C in r²SCAN+rVV10; 350 to 650 °C in optB88-vdW. That rate is an upper bound, and the pressure can be several powers of ten off, so any etching, onset or end of growth there is unsure. At 300 °C in r²SCAN+rVV10 the cycles don't settle, but swing, and their mean is given. Such swings need the model's uniform layer, and may not be real. Up to 400 °C the film is etched as IrO3 in only some functionals (50 to 400 °C in RPBE), so that may be their error. At 50 °C that gas's vapour pressure is about 1e-21 Pa in rev-vdW-DF2, 1e-30 Pa in r²SCAN+rVV10, 1e-22 Pa in optB88-vdW and 1e2 Pa in RPBE.", "rev-vdW-DF2": 573.0, "r²SCAN+rVV10": 573.0}, {"member": "O2 and then NH3", "note": "None up to 923 K in optB88-vdW and RPBE. With shared crowding, none. The cycles already deposit from 473 K in rev-vdW-DF2 (solid C) and 423 K in optB88-vdW (solid C), and only the favouring of that solid keeps this from counting. How much of it would form wasn't calculated. At 375 °C rev-vdW-DF2 favours solid C after Ir(EtCp)(CO)2, by 1.01 eV an atom; and IrO2 after O2, by 0.36 eV an atom. The model keeps such atoms on top, for another dose to remove, so a real film may be less pure, or that solid. At 300 °C in rev-vdW-DF2; 600 °C in r²SCAN+rVV10 the deposit rises in step with the precursor's dose, though the precursor alone deposits almost nothing. That run has only the shared steps, and may crowd the precursor's own O, N or Si differently, so either result may be false. As the precursor lands, a ligand already lets go of much of its hold on the metal, so its binding includes that, and its first barriers aren't those of the whole molecule. Whether a search finds such a form is partly chance, and can make similar precursors' binding differ by over 2 eV. The precursor's carbon has no sink in the model's main runs, so any that stays shuts the face, and limits the growth by assumption. A lack of deposition by the precursor alone, or a window's upper end, is therefore no sign that it's stable. In the other limit, if its carbon can also become graphite with no barrier, which may be too easy, the precursor alone first goes on depositing at 225 °C in rev-vdW-DF2. Only bare C atoms and chains become graphite, so any other fragments can jam the face, and delay that by over 100 K. IrO2 or IrO3 leaves as fast as its vapour pressure in the model allows at 325 to 650 °C in rev-vdW-DF2; 500 to 650 °C in r²SCAN+rVV10; 350 to 650 °C in optB88-vdW. That rate is an upper bound, and the pressure can be several powers of ten off, so any etching, onset or end of growth there is unsure. Growth counts as self-limited at 350 to 425 °C in r²SCAN+rVV10, but may not be saturated, since at up to 100 K less the deposit rises steeply with a longer dose. Up to 400 °C the film is etched as IrO3 in only some functionals (50 to 400 °C in RPBE), so that may be their error. At 50 °C that gas's vapour pressure is about 1e-21 Pa in rev-vdW-DF2, 1e-30 Pa in r²SCAN+rVV10, 1e-22 Pa in optB88-vdW and 1e2 Pa in RPBE.", "rev-vdW-DF2": 598.0, "r²SCAN+rVV10": 598.0}, {"member": "O3", "note": "None up to 923 K in optB88-vdW and RPBE. With shared crowding, none. The cycles already deposit from 498 K in rev-vdW-DF2 (solid C), 523 K in r²SCAN+rVV10 (solid IrO2) and 498 K in optB88-vdW (solid C), and only the favouring of that solid keeps this from counting. How much of it would form wasn't calculated. At 375 °C rev-vdW-DF2 favours solid C after Ir(EtCp)(CO)2, by 1.01 eV an atom; and IrO2 after O3, by 0.92 eV an atom. The model keeps such atoms on top, for another dose to remove, so a real film may be less pure, or that solid. At 600 °C in r²SCAN+rVV10 the deposit rises in step with the precursor's dose, though the precursor alone deposits almost nothing. That run has only the shared steps, and may crowd the precursor's own O, N or Si differently, so either result may be false. As the precursor lands, a ligand already lets go of much of its hold on the metal, so its binding includes that, and its first barriers aren't those of the whole molecule. Whether a search finds such a form is partly chance, and can make similar precursors' binding differ by over 2 eV. The precursor's carbon has no sink in the model's main runs, so any that stays shuts the face, and limits the growth by assumption. A lack of deposition by the precursor alone, or a window's upper end, is therefore no sign that it's stable. In the other limit, if its carbon can also become graphite with no barrier, which may be too easy, the precursor alone first goes on depositing at 225 °C in rev-vdW-DF2. Only bare C atoms and chains become graphite, so any other fragments can jam the face, and delay that by over 100 K. IrO2 or IrO3 leaves as fast as its vapour pressure in the model allows at 325 to 350 and 425 to 650 °C in rev-vdW-DF2; 500 to 650 °C in r²SCAN+rVV10; 350 to 650 °C in optB88-vdW. That rate is an upper bound, and the pressure can be several powers of ten off, so any etching, onset or end of growth there is unsure. Growth counts as self-limited at 400 °C in rev-vdW-DF2, but may not be saturated, since at up to 100 K less the deposit rises steeply with a longer dose. Up to 400 °C the film is etched as IrO3 in only some functionals (50 to 400 °C in RPBE), so that may be their error. At 50 °C that gas's vapour pressure is about 1e-21 Pa in rev-vdW-DF2, 1e-30 Pa in r²SCAN+rVV10, 1e-22 Pa in optB88-vdW and 1e2 Pa in RPBE. Near or below the simulated amounts of O*, DFT's layers rebuild the face or react, so their saturation is unsure, and a real face may go on reacting.", "rev-vdW-DF2": 598.0, "r²SCAN+rVV10": 598.0}, {"member": "O3 and then H2", "note": "None up to 923 K in optB88-vdW and RPBE. With shared crowding, 498 K. The cycles already deposit from 473 K in rev-vdW-DF2 (solid C) and 423 K in optB88-vdW (solid C), and only the favouring of that solid keeps this from counting. How much of it would form wasn't calculated. At 350 °C rev-vdW-DF2 favours solid C after Ir(EtCp)(CO)2, by 1.00 eV an atom; and IrO2 after O3, by 0.95 eV an atom. The model keeps such atoms on top, for another dose to remove, so a real film may be less pure, or that solid. At 600 °C in r²SCAN+rVV10 the deposit rises in step with the precursor's dose, though the precursor alone deposits almost nothing. That run has only the shared steps, and may crowd the precursor's own O, N or Si differently, so either result may be false. As the precursor lands, a ligand already lets go of much of its hold on the metal, so its binding includes that, and its first barriers aren't those of the whole molecule. Whether a search finds such a form is partly chance, and can make similar precursors' binding differ by over 2 eV. The precursor's carbon has no sink in the model's main runs, so any that stays shuts the face, and limits the growth by assumption. A lack of deposition by the precursor alone, or a window's upper end, is therefore no sign that it's stable. In the other limit, if its carbon can also become graphite with no barrier, which may be too easy, the precursor alone first goes on depositing at 225 °C in rev-vdW-DF2. Only bare C atoms and chains become graphite, so any other fragments can jam the face, and delay that by over 100 K. IrO2 or IrO3 leaves as fast as its vapour pressure in the model allows at 325 to 350 and 425 to 650 °C in rev-vdW-DF2; 500 to 650 °C in r²SCAN+rVV10; 350 to 650 °C in optB88-vdW. That rate is an upper bound, and the pressure can be several powers of ten off, so any etching, onset or end of growth there is unsure. Growth counts as self-limited at 400 °C in rev-vdW-DF2, but may not be saturated, since at up to 100 K less the deposit rises steeply with a longer dose. At 300 °C in r²SCAN+rVV10 the cycles don't settle, but swing, and their mean is given. Such swings need the model's uniform layer, and may not be real. Up to 400 °C the film is etched as IrO3 in only some functionals (50 to 400 °C in RPBE), so that may be their error. At 50 °C that gas's vapour pressure is about 1e-21 Pa in rev-vdW-DF2, 1e-30 Pa in r²SCAN+rVV10, 1e-22 Pa in optB88-vdW and 1e2 Pa in RPBE.", "rev-vdW-DF2": 573.0, "r²SCAN+rVV10": 573.0}, {"member": "chd", "note": "None up to 923 K in rev-vdW-DF2, r²SCAN+rVV10 and RPBE. With shared crowding, 373 K. The cycles already deposit from 498 K in rev-vdW-DF2 (solid C), 723 K in r²SCAN+rVV10 (solid C) and 598 K in RPBE (solid C), and only the favouring of that solid keeps this from counting. How much of it would form wasn't calculated. At 525 and 575 °C in rev-vdW-DF2; 550 to 575 and 625 to 650 °C in r²SCAN+rVV10 the deposit rises in step with the precursor's dose, though the precursor alone deposits almost nothing. That run has only the shared steps, and may crowd the precursor's own O, N or Si differently, so either result may be false. As the precursor lands, a ligand already lets go of much of its hold on the metal, so its binding includes that, and its first barriers aren't those of the whole molecule. Whether a search finds such a form is partly chance, and can make similar precursors' binding differ by over 2 eV. The precursor's carbon has no sink in the model's main runs, so any that stays shuts the face, and limits the growth by assumption. A lack of deposition by the precursor alone, or a window's upper end, is therefore no sign that it's stable. In the other limit, if its carbon can also become graphite with no barrier, which may be too easy, the precursor alone first goes on depositing at 225 °C in rev-vdW-DF2. Only bare C atoms and chains become graphite, so any other fragments can jam the face, and delay that by over 100 K. Growth counts as self-limited at 275 to 325 and 375 to 500 °C in rev-vdW-DF2; 325 to 450 °C in optB88-vdW, though it's unlimited at a lower temperature. Only thresholds tell the two apart, so it may still rise in step with the dose. ", "optB88-vdW": 348.0}], "agreement": {"margin": 25.0, "all methods": {"on_each_member's_sign": {"agree": 13, "disagree": 0}, "on_each_pair's_order": {"agree": 32, "disagree": 0, "too_close_to_tell": 46}}, "rev-vdW-DF2 against r²SCAN+rVV10": {"on_each_member's_sign": {"agree": 13, "disagree": 0}, "on_each_pair's_order": {"agree": 32, "disagree": 0, "too_close_to_tell": 46}, "mean_difference": -3.85, "mean_absolute_difference_as_percent_of_the_mean_size": 2.4, "mean_absolute_difference_in_changes_between_members_as_percent_of_their_mean_size": 40.4}}}, {"quantity": "the width of the film's window of self-limited growth up to 400 °C, in K (25 for each temperature in it)", "methods_and_checks": ["Our own mean-field simulations of thermal ALD on one face of the film, every 25 °C from 50 to 650 °C, with rate constants from plane-wave DFT: rev-vdW-DF2's structures and vibrations, and each functional's single points. Doses are 10 Pa of the precursor for 2 s and 100 Pa of each co-reactant for 10 s. optB88-vdW is close kin to rev-vdW-DF2, and RPBE has no dispersion, which can give a molecule a false barrier to landing. The model has only the film's own surface and buries free carbon only where a quantity says so, so it can miss the decomposition that ends a real window. It assumes that by-products never return, so that an uphill cycle can run, that a dose of Si or B limits itself, and that just one layer of a compound film can react in a cycle, and mixes freely. It also assumes that H and a co-reactant's own species don't crowd the precursor's, though in DFT's layers they do. Many windows rest on that, so a note gives rev-vdW-DF2's value with shared crowding where it differs. Each cycle has its own list of steps, whose choice can change a carbon-bearing precursor's growth hundreds of times, and decide whether there is any. A full layer can jam, since a step's products need their whole size in it, which can give a false lack of growth. Growth can be very sensitive to those sizes: making one residue 7% smaller cut one cycle's a hundredfold, and giving fragments that differ only in H their own sizes, in place of one, moved some onsets by over 200 K, in several functionals alike. Growth counts as the film's where it's near its composition, the precursor doesn't go on depositing with its residues, and no one foreign solid stays favoured, with over one atom a nm² of its foreign elements on the face, through all the doses (in unlimited growth, the precursor's) of the last cycle, or of most of the last ones where they swing. One usually is after some dose, so a real film may be impure. Growth doesn't count as self-limited where a longer dose of the precursor, or of a co-reactant with Al or Zn, was found to raise the deposit steeply, to several layers. All four functionals put every checked deposition from a halide, a carbonyl or RuO4 too far uphill, by about half of its enthalpy's mean size, so a lack of growth, or etching, may be false even where they agree. This model missed our pass mark against published processes (70% of each outcome right, and temperatures within 50 K, better than guessing their median and 75% in order). So did an earlier version, whose cases guided its changes. It ran at its own doses, on flat faces, and is fitted to no case, but wasn't built blind to any. Growth counted, self-limited or not, at any temperature that the paper tried, unless one foreign solid stayed favoured. The figures are rev-vdW-DF2's. Its new cases are too few for a pass. Of 6 processes that grew the metal, it grew it in 3, but all of those are just old cases with one more dose. In 6 that grew an oxide or a nitride, it grew no metal, but nothing else either. For 7 precursors, its temperatures of decomposition were a mean 219 K from the published ones (42% of the absolute temperature; +162 K with its sign), or 120 K (23%; +40 K) if their carbon can become graphite, against 85 K for guessing their median. Many of the published ones are only upper bounds, and one is disputed. On the old cases, which are no test of the changes, it grew the metal in 19 of the 24 that did (RPBE in 4, and rev-vdW-DF2 in 2 if every adsorbate crowds every other), and wrongly in 3 of the 11 that didn't. It was off by 78 K (16%; +58 K) in 18 lowest reported temperatures of growth, against 47 K for guessing, and by 267 K (50%; +255 K) in 8 of decomposition, or 126 K (24%; +37 K) with graphite, against 86 K. Temperatures outside 50 to 650 °C count as those ends, and without graphite 9 of the 15 precursors didn't decompose below 650 °C. Most of the processes that grew the metal burn the ligands of Ru, Rh or Ir, and none confirms the model's growth from a chloride, or of a silicide or an aluminide. The model also missed our pass mark on published processes for Co, Cu, Ni, Pt, W and four nitrides, with no silicide or aluminide among them. They were listed beforehand, but the model was then changed after runs on closely related cycles, and a few weren't calculated. In rev-vdW-DF2 it grew the metal in 13 of 15 that did (7 if every adsorbate crowds every other, and 4 in RPBE), though two of those were only a Cu precursor's own decomposition. The count stayed at 13 until more of nitrogen's steps were added, which made it 14, but that came after these results had been seen, so the gain is no test. It grew the metal in just 2 of 12 more that had been set aside as poorer tests. It grew a conducting nitride in 2 of 10 that did, and only from 450 °C. Of 28 that gave an oxide, another nitride or nothing, it wrongly grew the conductor in 11 (4 with that crowding), and nothing in 14. With O₂ or O₃ as the only co-reactant, all 12 processes of Co, Cu, Ni and W really gave oxides, but it gave the metal in 7. It was off by a mean 122 K (23% of the absolute temperature; +89 K with its sign) in 11 lowest reported temperatures of growth, most of all on the nitrides, against 79 K for guessing their median. In 11 temperatures of decomposition, many only bounds and none on Cu or Ni, it was off by 264 K (51%; +264 K), or 135 K (26%; +84 K) with graphite, against 66 K. Those figures count as 650 °C the 2 that didn't grow below that, and the 7 that didn't decompose (1 with graphite)."], "members": [{"member": "(CH3)2NNH2", "note": "At 475 °C in rev-vdW-DF2; 500 °C in r²SCAN+rVV10; 375 °C in optB88-vdW the deposit rises in step with the precursor's dose, though the precursor alone deposits almost nothing. That run has only the shared steps, and may crowd the precursor's own O, N or Si differently, so either result may be false. As the precursor lands, a ligand already lets go of much of its hold on the metal, so its binding includes that, and its first barriers aren't those of the whole molecule. Whether a search finds such a form is partly chance, and can make similar precursors' binding differ by over 2 eV. The precursor's carbon has no sink in the model's main runs, so any that stays shuts the face, and limits the growth by assumption. A lack of deposition by the precursor alone, or a window's upper end, is therefore no sign that it's stable. In the other limit, if its carbon can also become graphite with no barrier, which may be too easy, the precursor alone first goes on depositing at 225 °C in rev-vdW-DF2. Only bare C atoms and chains become graphite, so any other fragments can jam the face, and delay that by over 100 K. Growth counts as self-limited at 250 to 375 and 425 to 450 °C in rev-vdW-DF2, though it's unlimited at a lower temperature. Only thresholds tell the two apart, so it may still rise in step with the dose.", "rev-vdW-DF2": 0.0, "r²SCAN+rVV10": 0.0, "optB88-vdW": 0.0, "RPBE": 0.0}, {"member": "(CH3)3CNH2", "note": "As the precursor lands, a ligand already lets go of much of its hold on the metal, so its binding includes that, and its first barriers aren't those of the whole molecule. Whether a search finds such a form is partly chance, and can make similar precursors' binding differ by over 2 eV. The precursor's carbon has no sink in the model's main runs, so any that stays shuts the face, and limits the growth by assumption. A lack of deposition by the precursor alone, or a window's upper end, is therefore no sign that it's stable. In the other limit, if its carbon can also become graphite with no barrier, which may be too easy, the precursor alone first goes on depositing at 225 °C in rev-vdW-DF2. Only bare C atoms and chains become graphite, so any other fragments can jam the face, and delay that by over 100 K. Growth counts as self-limited at 300 to 350 °C in rev-vdW-DF2; 325 to 425 °C in optB88-vdW, though it's unlimited at a lower temperature. Only thresholds tell the two apart, so it may still rise in step with the dose. ", "rev-vdW-DF2": 0.0, "r²SCAN+rVV10": 0.0, "optB88-vdW": 0.0, "RPBE": 0.0}, {"member": "CH3CH(CH3)OH", "note": "At 575 °C in rev-vdW-DF2 the deposit rises in step with the precursor's dose, though the precursor alone deposits almost nothing. That run has only the shared steps, and may crowd the precursor's own O, N or Si differently, so either result may be false. As the precursor lands, a ligand already lets go of much of its hold on the metal, so its binding includes that, and its first barriers aren't those of the whole molecule. Whether a search finds such a form is partly chance, and can make similar precursors' binding differ by over 2 eV. The precursor's carbon has no sink in the model's main runs, so any that stays shuts the face, and limits the growth by assumption. A lack of deposition by the precursor alone, or a window's upper end, is therefore no sign that it's stable. In the other limit, if its carbon can also become graphite with no barrier, which may be too easy, the precursor alone first goes on depositing at 225 °C in rev-vdW-DF2. Only bare C atoms and chains become graphite, so any other fragments can jam the face, and delay that by over 100 K. Growth counts as self-limited at 300 to 375 °C in rev-vdW-DF2; 325 to 425 °C in optB88-vdW, though it's unlimited at a lower temperature. Only thresholds tell the two apart, so it may still rise in step with the dose. ", "rev-vdW-DF2": 0.0, "r²SCAN+rVV10": 0.0, "optB88-vdW": 0.0, "RPBE": 0.0}, {"member": "CH3CH2I and then H2", "note": "At 575 °C in rev-vdW-DF2; 600 to 650 °C in r²SCAN+rVV10 the deposit rises in step with the precursor's dose, though the precursor alone deposits almost nothing. That run has only the shared steps, and may crowd the precursor's own O, N or Si differently, so either result may be false. As the precursor lands, a ligand already lets go of much of its hold on the metal, so its binding includes that, and its first barriers aren't those of the whole molecule. Whether a search finds such a form is partly chance, and can make similar precursors' binding differ by over 2 eV. The precursor's carbon has no sink in the model's main runs, so any that stays shuts the face, and limits the growth by assumption. A lack of deposition by the precursor alone, or a window's upper end, is therefore no sign that it's stable. In the other limit, if its carbon can also become graphite with no barrier, which may be too easy, the precursor alone first goes on depositing at 225 °C in rev-vdW-DF2. Only bare C atoms and chains become graphite, so any other fragments can jam the face, and delay that by over 100 K. Growth counts as self-limited at 325 and 375 to 525 °C in rev-vdW-DF2, though it's unlimited at a lower temperature. Only thresholds tell the two apart, so it may still rise in step with the dose. ", "rev-vdW-DF2": 0.0, "r²SCAN+rVV10": 100.0, "optB88-vdW": 0.0, "RPBE": 0.0}, {"member": "CH3CH2OH", "note": "At 575 °C in rev-vdW-DF2; 650 °C in r²SCAN+rVV10 the deposit rises in step with the precursor's dose, though the precursor alone deposits almost nothing. That run has only the shared steps, and may crowd the precursor's own O, N or Si differently, so either result may be false. As the precursor lands, a ligand already lets go of much of its hold on the metal, so its binding includes that, and its first barriers aren't those of the whole molecule. Whether a search finds such a form is partly chance, and can make similar precursors' binding differ by over 2 eV. The precursor's carbon has no sink in the model's main runs, so any that stays shuts the face, and limits the growth by assumption. A lack of deposition by the precursor alone, or a window's upper end, is therefore no sign that it's stable. In the other limit, if its carbon can also become graphite with no barrier, which may be too easy, the precursor alone first goes on depositing at 225 °C in rev-vdW-DF2. Only bare C atoms and chains become graphite, so any other fragments can jam the face, and delay that by over 100 K. Growth counts as self-limited at 300 to 375 and 550 °C in rev-vdW-DF2; 325 to 425 °C in optB88-vdW, though it's unlimited at a lower temperature. Only thresholds tell the two apart, so it may still rise in step with the dose. ", "rev-vdW-DF2": 0.0, "r²SCAN+rVV10": 0.0, "optB88-vdW": 0.0, "RPBE": 0.0}, {"member": "CH3OH", "note": "At 550 to 575 °C in rev-vdW-DF2 the deposit rises in step with the precursor's dose, though the precursor alone deposits almost nothing. That run has only the shared steps, and may crowd the precursor's own O, N or Si differently, so either result may be false. As the precursor lands, a ligand already lets go of much of its hold on the metal, so its binding includes that, and its first barriers aren't those of the whole molecule. Whether a search finds such a form is partly chance, and can make similar precursors' binding differ by over 2 eV. The precursor's carbon has no sink in the model's main runs, so any that stays shuts the face, and limits the growth by assumption. A lack of deposition by the precursor alone, or a window's upper end, is therefore no sign that it's stable. In the other limit, if its carbon can also become graphite with no barrier, which may be too easy, the precursor alone first goes on depositing at 225 °C in rev-vdW-DF2. Only bare C atoms and chains become graphite, so any other fragments can jam the face, and delay that by over 100 K. Growth counts as self-limited at 300 to 325 and 525 °C in rev-vdW-DF2; 325 to 350 °C in optB88-vdW, though it's unlimited at a lower temperature. Only thresholds tell the two apart, so it may still rise in step with the dose. ", "rev-vdW-DF2": 0.0, "r²SCAN+rVV10": 0.0, "optB88-vdW": 0.0, "RPBE": 0.0}, {"member": "H2", "note": "At 575 °C in rev-vdW-DF2; 600 to 650 °C in r²SCAN+rVV10 the deposit rises in step with the precursor's dose, though the precursor alone deposits almost nothing. That run has only the shared steps, and may crowd the precursor's own O, N or Si differently, so either result may be false. As the precursor lands, a ligand already lets go of much of its hold on the metal, so its binding includes that, and its first barriers aren't those of the whole molecule. Whether a search finds such a form is partly chance, and can make similar precursors' binding differ by over 2 eV. The precursor's carbon has no sink in the model's main runs, so any that stays shuts the face, and limits the growth by assumption. A lack of deposition by the precursor alone, or a window's upper end, is therefore no sign that it's stable. In the other limit, if its carbon can also become graphite with no barrier, which may be too easy, the precursor alone first goes on depositing at 225 °C in rev-vdW-DF2. Only bare C atoms and chains become graphite, so any other fragments can jam the face, and delay that by over 100 K. Growth counts as self-limited at 300 to 550 °C in r²SCAN+rVV10; 100 and 150 to 200 °C in optB88-vdW, though it's unlimited at a lower temperature. Only thresholds tell the two apart, so it may still rise in step with the dose. Growth counts as self-limited at 375 to 450 °C in rev-vdW-DF2, but may not be saturated, since at up to 100 K less the deposit rises steeply with a longer dose.", "rev-vdW-DF2": 0.0, "r²SCAN+rVV10": 100.0, "optB88-vdW": 0.0, "RPBE": 0.0}, {"member": "H2O", "note": "With shared crowding, 0 K. The precursor's own deposition leaves 0 K of rev-vdW-DF2's window if its carbon can also become graphite with no barrier. At 375 °C rev-vdW-DF2 favours solid C after Ir(EtCp)(CO)2, by 1.01 eV an atom. The model keeps such atoms on top, for another dose to remove, so a real film may be less pure, or that solid. At 600 to 650 °C in r²SCAN+rVV10 the deposit rises in step with the precursor's dose, though the precursor alone deposits almost nothing. That run has only the shared steps, and may crowd the precursor's own O, N or Si differently, so either result may be false. As the precursor lands, a ligand already lets go of much of its hold on the metal, so its binding includes that, and its first barriers aren't those of the whole molecule. Whether a search finds such a form is partly chance, and can make similar precursors' binding differ by over 2 eV. The precursor's carbon has no sink in the model's main runs, so any that stays shuts the face, and limits the growth by assumption. A lack of deposition by the precursor alone, or a window's upper end, is therefore no sign that it's stable. In the other limit, if its carbon can also become graphite with no barrier, which may be too easy, the precursor alone first goes on depositing at 225 °C in rev-vdW-DF2. Only bare C atoms and chains become graphite, so any other fragments can jam the face, and delay that by over 100 K. Growth counts as self-limited at 250 to 325 and 400 to 575 °C in rev-vdW-DF2; 350 to 550 °C in r²SCAN+rVV10, though it's unlimited at a lower temperature. Only thresholds tell the two apart, so it may still rise in step with the dose.", "rev-vdW-DF2": 25.0, "r²SCAN+rVV10": 75.0, "optB88-vdW": 0.0, "RPBE": 0.0}, {"member": "H2O2", "note": "At 600 °C in r²SCAN+rVV10 the deposit rises in step with the precursor's dose, though the precursor alone deposits almost nothing. That run has only the shared steps, and may crowd the precursor's own O, N or Si differently, so either result may be false. As the precursor lands, a ligand already lets go of much of its hold on the metal, so its binding includes that, and its first barriers aren't those of the whole molecule. Whether a search finds such a form is partly chance, and can make similar precursors' binding differ by over 2 eV. The precursor's carbon has no sink in the model's main runs, so any that stays shuts the face, and limits the growth by assumption. A lack of deposition by the precursor alone, or a window's upper end, is therefore no sign that it's stable. In the other limit, if its carbon can also become graphite with no barrier, which may be too easy, the precursor alone first goes on depositing at 225 °C in rev-vdW-DF2. Only bare C atoms and chains become graphite, so any other fragments can jam the face, and delay that by over 100 K. IrO2 or IrO3 leaves as fast as its vapour pressure in the model allows at 325 to 600 and 650 °C in rev-vdW-DF2; 500 to 650 °C in r²SCAN+rVV10; 350 to 650 °C in optB88-vdW. That rate is an upper bound, and the pressure can be several powers of ten off, so any etching, onset or end of growth there is unsure. Up to 400 °C the film is etched as IrO3 in only some functionals (100 to 400 °C in RPBE), so that may be their error. At 100 °C that gas's vapour pressure is about 1e-16 Pa in rev-vdW-DF2, 1e-25 Pa in r²SCAN+rVV10, 1e-17 Pa in optB88-vdW and 1e3 Pa in RPBE.", "rev-vdW-DF2": 0.0, "r²SCAN+rVV10": 75.0, "optB88-vdW": 0.0, "RPBE": 0.0}, {"member": "HCHO", "note": "At 575 °C in rev-vdW-DF2; 650 °C in r²SCAN+rVV10 the deposit rises in step with the precursor's dose, though the precursor alone deposits almost nothing. That run has only the shared steps, and may crowd the precursor's own O, N or Si differently, so either result may be false. As the precursor lands, a ligand already lets go of much of its hold on the metal, so its binding includes that, and its first barriers aren't those of the whole molecule. Whether a search finds such a form is partly chance, and can make similar precursors' binding differ by over 2 eV. The precursor's carbon has no sink in the model's main runs, so any that stays shuts the face, and limits the growth by assumption. A lack of deposition by the precursor alone, or a window's upper end, is therefore no sign that it's stable. In the other limit, if its carbon can also become graphite with no barrier, which may be too easy, the precursor alone first goes on depositing at 225 °C in rev-vdW-DF2. Only bare C atoms and chains become graphite, so any other fragments can jam the face, and delay that by over 100 K. Growth counts as self-limited at 275 to 325 °C in rev-vdW-DF2; 325 to 375 °C in optB88-vdW, though it's unlimited at a lower temperature. Only thresholds tell the two apart, so it may still rise in step with the dose. ", "rev-vdW-DF2": 0.0, "r²SCAN+rVV10": 0.0, "optB88-vdW": 0.0, "RPBE": 0.0}, {"member": "HCOOH", "note": "At 575 °C in rev-vdW-DF2; 600 to 650 °C in r²SCAN+rVV10 the deposit rises in step with the precursor's dose, though the precursor alone deposits almost nothing. That run has only the shared steps, and may crowd the precursor's own O, N or Si differently, so either result may be false. As the precursor lands, a ligand already lets go of much of its hold on the metal, so its binding includes that, and its first barriers aren't those of the whole molecule. Whether a search finds such a form is partly chance, and can make similar precursors' binding differ by over 2 eV. The precursor's carbon has no sink in the model's main runs, so any that stays shuts the face, and limits the growth by assumption. A lack of deposition by the precursor alone, or a window's upper end, is therefore no sign that it's stable. In the other limit, if its carbon can also become graphite with no barrier, which may be too easy, the precursor alone first goes on depositing at 225 °C in rev-vdW-DF2. Only bare C atoms and chains become graphite, so any other fragments can jam the face, and delay that by over 100 K. Growth counts as self-limited at 275 to 325, 375 to 400, 450 to 475 and 525 to 550 °C in rev-vdW-DF2; 325 to 350 °C in optB88-vdW, though it's unlimited at a lower temperature. Only thresholds tell the two apart, so it may still rise in step with the dose. At 575 °C in r²SCAN+rVV10 the cycles don't settle, but swing, and their mean is given. Such swings need the model's uniform layer, and may not be real.", "rev-vdW-DF2": 0.0, "r²SCAN+rVV10": 0.0, "optB88-vdW": 0.0, "RPBE": 0.0}, {"member": "HI and then H2", "note": "At 575 °C in rev-vdW-DF2; 600 to 650 °C in r²SCAN+rVV10 the deposit rises in step with the precursor's dose, though the precursor alone deposits almost nothing. That run has only the shared steps, and may crowd the precursor's own O, N or Si differently, so either result may be false. As the precursor lands, a ligand already lets go of much of its hold on the metal, so its binding includes that, and its first barriers aren't those of the whole molecule. Whether a search finds such a form is partly chance, and can make similar precursors' binding differ by over 2 eV. The precursor's carbon has no sink in the model's main runs, so any that stays shuts the face, and limits the growth by assumption. A lack of deposition by the precursor alone, or a window's upper end, is therefore no sign that it's stable. In the other limit, if its carbon can also become graphite with no barrier, which may be too easy, the precursor alone first goes on depositing at 225 °C in rev-vdW-DF2. Only bare C atoms and chains become graphite, so any other fragments can jam the face, and delay that by over 100 K. Growth counts as self-limited at 100 and 150 to 200 °C in optB88-vdW, though it's unlimited at a lower temperature. Only thresholds tell the two apart, so it may still rise in step with the dose. Growth counts as self-limited at 375 and 425 to 500 °C in rev-vdW-DF2, but may not be saturated, since at up to 100 K less the deposit rises steeply with a longer dose.", "rev-vdW-DF2": 0.0, "r²SCAN+rVV10": 100.0, "optB88-vdW": 0.0, "RPBE": 0.0}, {"member": "N2H4", "note": "With shared crowding, 0 K. The precursor's own deposition leaves 0 K of rev-vdW-DF2's window if its carbon can also become graphite with no barrier. At 400 °C rev-vdW-DF2 favours solid C after Ir(EtCp)(CO)2, by 0.99 eV an atom. The model keeps such atoms on top, for another dose to remove, so a real film may be less pure, or that solid. At 600 to 650 °C in r²SCAN+rVV10 the deposit rises in step with the precursor's dose, though the precursor alone deposits almost nothing. That run has only the shared steps, and may crowd the precursor's own O, N or Si differently, so either result may be false. As the precursor lands, a ligand already lets go of much of its hold on the metal, so its binding includes that, and its first barriers aren't those of the whole molecule. Whether a search finds such a form is partly chance, and can make similar precursors' binding differ by over 2 eV. The precursor's carbon has no sink in the model's main runs, so any that stays shuts the face, and limits the growth by assumption. A lack of deposition by the precursor alone, or a window's upper end, is therefore no sign that it's stable. In the other limit, if its carbon can also become graphite with no barrier, which may be too easy, the precursor alone first goes on depositing at 225 °C in rev-vdW-DF2. Only bare C atoms and chains become graphite, so any other fragments can jam the face, and delay that by over 100 K. Growth counts as self-limited at 325 °C in optB88-vdW, though it's unlimited at a lower temperature. Only thresholds tell the two apart, so it may still rise in step with the dose. At 350 °C in rev-vdW-DF2 the cycles don't settle, but swing, and their mean is given. Such swings need the model's uniform layer, and may not be real. Near or below the simulated amounts of NH*, DFT's layers rebuild the face or react, so their saturation is unsure, and a real face may go on reacting.", "rev-vdW-DF2": 50.0, "r²SCAN+rVV10": 0.0, "optB88-vdW": 0.0, "RPBE": 0.0}, {"member": "N2O", "note": "With shared crowding, 0 K. The precursor's own deposition leaves 0 K of rev-vdW-DF2's window if its carbon can also become graphite with no barrier. At 375 °C rev-vdW-DF2 favours solid C after Ir(EtCp)(CO)2, by 1.01 eV an atom; and IrO2 after N2O, by 0.14 eV an atom. The model keeps such atoms on top, for another dose to remove, so a real film may be less pure, or that solid. At 575 °C in rev-vdW-DF2; 600 to 650 °C in r²SCAN+rVV10 the deposit rises in step with the precursor's dose, though the precursor alone deposits almost nothing. That run has only the shared steps, and may crowd the precursor's own O, N or Si differently, so either result may be false. As the precursor lands, a ligand already lets go of much of its hold on the metal, so its binding includes that, and its first barriers aren't those of the whole molecule. Whether a search finds such a form is partly chance, and can make similar precursors' binding differ by over 2 eV. The precursor's carbon has no sink in the model's main runs, so any that stays shuts the face, and limits the growth by assumption. A lack of deposition by the precursor alone, or a window's upper end, is therefore no sign that it's stable. In the other limit, if its carbon can also become graphite with no barrier, which may be too easy, the precursor alone first goes on depositing at 225 °C in rev-vdW-DF2. Only bare C atoms and chains become graphite, so any other fragments can jam the face, and delay that by over 100 K. IrO3 leaves as fast as its vapour pressure in the model allows at 350 to 400 °C in rev-vdW-DF2; 500 to 625 °C in r²SCAN+rVV10; 350 to 475 °C in optB88-vdW. That rate is an upper bound, and the pressure can be several powers of ten off, so any etching, onset or end of growth there is unsure. Growth counts as self-limited at 400 to 450 °C in rev-vdW-DF2, but may not be saturated, since at up to 100 K less the deposit rises steeply with a longer dose.", "rev-vdW-DF2": 25.0, "r²SCAN+rVV10": 75.0, "optB88-vdW": 0.0, "RPBE": 0.0}, {"member": "NH3", "note": "With shared crowding, 0 K. The precursor's own deposition leaves 0 K of rev-vdW-DF2's window if its carbon can also become graphite with no barrier. At 400 °C rev-vdW-DF2 favours solid C after Ir(EtCp)(CO)2, by 0.99 eV an atom. The model keeps such atoms on top, for another dose to remove, so a real film may be less pure, or that solid. At 600 to 650 °C in r²SCAN+rVV10 the deposit rises in step with the precursor's dose, though the precursor alone deposits almost nothing. That run has only the shared steps, and may crowd the precursor's own O, N or Si differently, so either result may be false. As the precursor lands, a ligand already lets go of much of its hold on the metal, so its binding includes that, and its first barriers aren't those of the whole molecule. Whether a search finds such a form is partly chance, and can make similar precursors' binding differ by over 2 eV. The precursor's carbon has no sink in the model's main runs, so any that stays shuts the face, and limits the growth by assumption. A lack of deposition by the precursor alone, or a window's upper end, is therefore no sign that it's stable. In the other limit, if its carbon can also become graphite with no barrier, which may be too easy, the precursor alone first goes on depositing at 225 °C in rev-vdW-DF2. Only bare C atoms and chains become graphite, so any other fragments can jam the face, and delay that by over 100 K. Growth counts as self-limited at 275 to 500 °C in rev-vdW-DF2; 325 to 350 °C in optB88-vdW, though it's unlimited at a lower temperature. Only thresholds tell the two apart, so it may still rise in step with the dose.", "rev-vdW-DF2": 25.0, "r²SCAN+rVV10": 25.0, "optB88-vdW": 0.0, "RPBE": 0.0}, {"member": "NH3 and then H2", "note": "With shared crowding, 0 K. The precursor's own deposition leaves 0 K of rev-vdW-DF2's window if its carbon can also become graphite with no barrier. At 400 °C rev-vdW-DF2 favours solid C after Ir(EtCp)(CO)2, by 0.99 eV an atom. The model keeps such atoms on top, for another dose to remove, so a real film may be less pure, or that solid. At 575 °C in rev-vdW-DF2; 600 to 650 °C in r²SCAN+rVV10 the deposit rises in step with the precursor's dose, though the precursor alone deposits almost nothing. That run has only the shared steps, and may crowd the precursor's own O, N or Si differently, so either result may be false. As the precursor lands, a ligand already lets go of much of its hold on the metal, so its binding includes that, and its first barriers aren't those of the whole molecule. Whether a search finds such a form is partly chance, and can make similar precursors' binding differ by over 2 eV. The precursor's carbon has no sink in the model's main runs, so any that stays shuts the face, and limits the growth by assumption. A lack of deposition by the precursor alone, or a window's upper end, is therefore no sign that it's stable. In the other limit, if its carbon can also become graphite with no barrier, which may be too easy, the precursor alone first goes on depositing at 225 °C in rev-vdW-DF2. Only bare C atoms and chains become graphite, so any other fragments can jam the face, and delay that by over 100 K. Growth counts as self-limited at 375 to 450 °C in rev-vdW-DF2, but may not be saturated, since at up to 100 K less the deposit rises steeply with a longer dose.", "rev-vdW-DF2": 25.0, "r²SCAN+rVV10": 100.0, "optB88-vdW": 0.0, "RPBE": 0.0}, {"member": "O2", "note": "At 600 °C in r²SCAN+rVV10 the deposit rises in step with the precursor's dose, though the precursor alone deposits almost nothing. That run has only the shared steps, and may crowd the precursor's own O, N or Si differently, so either result may be false. As the precursor lands, a ligand already lets go of much of its hold on the metal, so its binding includes that, and its first barriers aren't those of the whole molecule. Whether a search finds such a form is partly chance, and can make similar precursors' binding differ by over 2 eV. The precursor's carbon has no sink in the model's main runs, so any that stays shuts the face, and limits the growth by assumption. A lack of deposition by the precursor alone, or a window's upper end, is therefore no sign that it's stable. In the other limit, if its carbon can also become graphite with no barrier, which may be too easy, the precursor alone first goes on depositing at 225 °C in rev-vdW-DF2. Only bare C atoms and chains become graphite, so any other fragments can jam the face, and delay that by over 100 K. IrO2 or IrO3 leaves as fast as its vapour pressure in the model allows at 325 to 650 °C in rev-vdW-DF2; 500 to 650 °C in r²SCAN+rVV10; 350 to 650 °C in optB88-vdW. That rate is an upper bound, and the pressure can be several powers of ten off, so any etching, onset or end of growth there is unsure. Up to 400 °C the film is etched as IrO3 in only some functionals (50 to 400 °C in RPBE), so that may be their error. At 50 °C that gas's vapour pressure is about 1e-21 Pa in rev-vdW-DF2, 1e-30 Pa in r²SCAN+rVV10, 1e-22 Pa in optB88-vdW and 1e2 Pa in RPBE.", "rev-vdW-DF2": 0.0, "r²SCAN+rVV10": 100.0, "optB88-vdW": 0.0, "RPBE": 0.0}, {"member": "O2 and then CH3OH", "note": "As the precursor lands, a ligand already lets go of much of its hold on the metal, so its binding includes that, and its first barriers aren't those of the whole molecule. Whether a search finds such a form is partly chance, and can make similar precursors' binding differ by over 2 eV. The precursor's carbon has no sink in the model's main runs, so any that stays shuts the face, and limits the growth by assumption. A lack of deposition by the precursor alone, or a window's upper end, is therefore no sign that it's stable. In the other limit, if its carbon can also become graphite with no barrier, which may be too easy, the precursor alone first goes on depositing at 225 °C in rev-vdW-DF2. Only bare C atoms and chains become graphite, so any other fragments can jam the face, and delay that by over 100 K. IrO2 or IrO3 leaves as fast as its vapour pressure in the model allows at 325 to 650 °C in rev-vdW-DF2; 500 to 650 °C in r²SCAN+rVV10; 350 to 650 °C in optB88-vdW. That rate is an upper bound, and the pressure can be several powers of ten off, so any etching, onset or end of growth there is unsure. Up to 400 °C the film is etched as IrO3 in only some functionals (50 to 400 °C in RPBE), so that may be their error. At 50 °C that gas's vapour pressure is about 1e-21 Pa in rev-vdW-DF2, 1e-30 Pa in r²SCAN+rVV10, 1e-22 Pa in optB88-vdW and 1e2 Pa in RPBE.", "rev-vdW-DF2": 0.0, "r²SCAN+rVV10": 100.0, "optB88-vdW": 0.0, "RPBE": 0.0}, {"member": "O2 and then H2", "note": "With shared crowding, 0 K. At 350 °C rev-vdW-DF2 favours solid C after Ir(EtCp)(CO)2, by 1.00 eV an atom; and IrO2 after O2, by 0.38 eV an atom. The model keeps such atoms on top, for another dose to remove, so a real film may be less pure, or that solid. At 600 °C in r²SCAN+rVV10 the deposit rises in step with the precursor's dose, though the precursor alone deposits almost nothing. That run has only the shared steps, and may crowd the precursor's own O, N or Si differently, so either result may be false. As the precursor lands, a ligand already lets go of much of its hold on the metal, so its binding includes that, and its first barriers aren't those of the whole molecule. Whether a search finds such a form is partly chance, and can make similar precursors' binding differ by over 2 eV. The precursor's carbon has no sink in the model's main runs, so any that stays shuts the face, and limits the growth by assumption. A lack of deposition by the precursor alone, or a window's upper end, is therefore no sign that it's stable. In the other limit, if its carbon can also become graphite with no barrier, which may be too easy, the precursor alone first goes on depositing at 225 °C in rev-vdW-DF2. Only bare C atoms and chains become graphite, so any other fragments can jam the face, and delay that by over 100 K. IrO2 or IrO3 leaves as fast as its vapour pressure in the model allows at 325 to 650 °C in rev-vdW-DF2; 500 to 650 °C in r²SCAN+rVV10; 350 to 650 °C in optB88-vdW. That rate is an upper bound, and the pressure can be several powers of ten off, so any etching, onset or end of growth there is unsure. At 300 °C in r²SCAN+rVV10 the cycles don't settle, but swing, and their mean is given. Such swings need the model's uniform layer, and may not be real. Up to 400 °C the film is etched as IrO3 in only some functionals (50 to 400 °C in RPBE), so that may be their error. At 50 °C that gas's vapour pressure is about 1e-21 Pa in rev-vdW-DF2, 1e-30 Pa in r²SCAN+rVV10, 1e-22 Pa in optB88-vdW and 1e2 Pa in RPBE.", "rev-vdW-DF2": 25.0, "r²SCAN+rVV10": 125.0, "optB88-vdW": 0.0, "RPBE": 0.0}, {"member": "O2 and then NH3", "note": "At 300 °C in rev-vdW-DF2; 600 °C in r²SCAN+rVV10 the deposit rises in step with the precursor's dose, though the precursor alone deposits almost nothing. That run has only the shared steps, and may crowd the precursor's own O, N or Si differently, so either result may be false. As the precursor lands, a ligand already lets go of much of its hold on the metal, so its binding includes that, and its first barriers aren't those of the whole molecule. Whether a search finds such a form is partly chance, and can make similar precursors' binding differ by over 2 eV. The precursor's carbon has no sink in the model's main runs, so any that stays shuts the face, and limits the growth by assumption. A lack of deposition by the precursor alone, or a window's upper end, is therefore no sign that it's stable. In the other limit, if its carbon can also become graphite with no barrier, which may be too easy, the precursor alone first goes on depositing at 225 °C in rev-vdW-DF2. Only bare C atoms and chains become graphite, so any other fragments can jam the face, and delay that by over 100 K. IrO2 or IrO3 leaves as fast as its vapour pressure in the model allows at 325 to 650 °C in rev-vdW-DF2; 500 to 650 °C in r²SCAN+rVV10; 350 to 650 °C in optB88-vdW. That rate is an upper bound, and the pressure can be several powers of ten off, so any etching, onset or end of growth there is unsure. Growth counts as self-limited at 350 to 425 °C in r²SCAN+rVV10, but may not be saturated, since at up to 100 K less the deposit rises steeply with a longer dose. Up to 400 °C the film is etched as IrO3 in only some functionals (50 to 400 °C in RPBE), so that may be their error. At 50 °C that gas's vapour pressure is about 1e-21 Pa in rev-vdW-DF2, 1e-30 Pa in r²SCAN+rVV10, 1e-22 Pa in optB88-vdW and 1e2 Pa in RPBE.", "rev-vdW-DF2": 0.0, "r²SCAN+rVV10": 75.0, "optB88-vdW": 0.0, "RPBE": 0.0}, {"member": "O3", "note": "With shared crowding, 0 K. The precursor's own deposition leaves 0 K of rev-vdW-DF2's window if its carbon can also become graphite with no barrier. At 375 °C rev-vdW-DF2 favours solid C after Ir(EtCp)(CO)2, by 1.01 eV an atom; and IrO2 after O3, by 0.92 eV an atom. The model keeps such atoms on top, for another dose to remove, so a real film may be less pure, or that solid. At 600 °C in r²SCAN+rVV10 the deposit rises in step with the precursor's dose, though the precursor alone deposits almost nothing. That run has only the shared steps, and may crowd the precursor's own O, N or Si differently, so either result may be false. As the precursor lands, a ligand already lets go of much of its hold on the metal, so its binding includes that, and its first barriers aren't those of the whole molecule. Whether a search finds such a form is partly chance, and can make similar precursors' binding differ by over 2 eV. The precursor's carbon has no sink in the model's main runs, so any that stays shuts the face, and limits the growth by assumption. A lack of deposition by the precursor alone, or a window's upper end, is therefore no sign that it's stable. In the other limit, if its carbon can also become graphite with no barrier, which may be too easy, the precursor alone first goes on depositing at 225 °C in rev-vdW-DF2. Only bare C atoms and chains become graphite, so any other fragments can jam the face, and delay that by over 100 K. IrO2 or IrO3 leaves as fast as its vapour pressure in the model allows at 325 to 350 and 425 to 650 °C in rev-vdW-DF2; 500 to 650 °C in r²SCAN+rVV10; 350 to 650 °C in optB88-vdW. That rate is an upper bound, and the pressure can be several powers of ten off, so any etching, onset or end of growth there is unsure. Growth counts as self-limited at 400 °C in rev-vdW-DF2, but may not be saturated, since at up to 100 K less the deposit rises steeply with a longer dose. Up to 400 °C the film is etched as IrO3 in only some functionals (50 to 400 °C in RPBE), so that may be their error. At 50 °C that gas's vapour pressure is about 1e-21 Pa in rev-vdW-DF2, 1e-30 Pa in r²SCAN+rVV10, 1e-22 Pa in optB88-vdW and 1e2 Pa in RPBE. Near or below the simulated amounts of O*, DFT's layers rebuild the face or react, so their saturation is unsure, and a real face may go on reacting.", "rev-vdW-DF2": 25.0, "r²SCAN+rVV10": 100.0, "optB88-vdW": 0.0, "RPBE": 0.0}, {"member": "O3 and then H2", "note": "With shared crowding, 25 K. The precursor's own deposition leaves 25 K of rev-vdW-DF2's window if its carbon can also become graphite with no barrier. At 350 °C rev-vdW-DF2 favours solid C after Ir(EtCp)(CO)2, by 1.00 eV an atom; and IrO2 after O3, by 0.95 eV an atom. The model keeps such atoms on top, for another dose to remove, so a real film may be less pure, or that solid. At 600 °C in r²SCAN+rVV10 the deposit rises in step with the precursor's dose, though the precursor alone deposits almost nothing. That run has only the shared steps, and may crowd the precursor's own O, N or Si differently, so either result may be false. As the precursor lands, a ligand already lets go of much of its hold on the metal, so its binding includes that, and its first barriers aren't those of the whole molecule. Whether a search finds such a form is partly chance, and can make similar precursors' binding differ by over 2 eV. The precursor's carbon has no sink in the model's main runs, so any that stays shuts the face, and limits the growth by assumption. A lack of deposition by the precursor alone, or a window's upper end, is therefore no sign that it's stable. In the other limit, if its carbon can also become graphite with no barrier, which may be too easy, the precursor alone first goes on depositing at 225 °C in rev-vdW-DF2. Only bare C atoms and chains become graphite, so any other fragments can jam the face, and delay that by over 100 K. IrO2 or IrO3 leaves as fast as its vapour pressure in the model allows at 325 to 350 and 425 to 650 °C in rev-vdW-DF2; 500 to 650 °C in r²SCAN+rVV10; 350 to 650 °C in optB88-vdW. That rate is an upper bound, and the pressure can be several powers of ten off, so any etching, onset or end of growth there is unsure. Growth counts as self-limited at 400 °C in rev-vdW-DF2, but may not be saturated, since at up to 100 K less the deposit rises steeply with a longer dose. At 300 °C in r²SCAN+rVV10 the cycles don't settle, but swing, and their mean is given. Such swings need the model's uniform layer, and may not be real. Up to 400 °C the film is etched as IrO3 in only some functionals (50 to 400 °C in RPBE), so that may be their error. At 50 °C that gas's vapour pressure is about 1e-21 Pa in rev-vdW-DF2, 1e-30 Pa in r²SCAN+rVV10, 1e-22 Pa in optB88-vdW and 1e2 Pa in RPBE.", "rev-vdW-DF2": 50.0, "r²SCAN+rVV10": 125.0, "optB88-vdW": 0.0, "RPBE": 0.0}, {"member": "chd", "note": "With shared crowding, 50 K. At 525 and 575 °C in rev-vdW-DF2; 550 to 575 and 625 to 650 °C in r²SCAN+rVV10 the deposit rises in step with the precursor's dose, though the precursor alone deposits almost nothing. That run has only the shared steps, and may crowd the precursor's own O, N or Si differently, so either result may be false. As the precursor lands, a ligand already lets go of much of its hold on the metal, so its binding includes that, and its first barriers aren't those of the whole molecule. Whether a search finds such a form is partly chance, and can make similar precursors' binding differ by over 2 eV. The precursor's carbon has no sink in the model's main runs, so any that stays shuts the face, and limits the growth by assumption. A lack of deposition by the precursor alone, or a window's upper end, is therefore no sign that it's stable. In the other limit, if its carbon can also become graphite with no barrier, which may be too easy, the precursor alone first goes on depositing at 225 °C in rev-vdW-DF2. Only bare C atoms and chains become graphite, so any other fragments can jam the face, and delay that by over 100 K. Growth counts as self-limited at 275 to 325 and 375 to 500 °C in rev-vdW-DF2; 325 to 450 °C in optB88-vdW, though it's unlimited at a lower temperature. Only thresholds tell the two apart, so it may still rise in step with the dose. ", "rev-vdW-DF2": 0.0, "r²SCAN+rVV10": 0.0, "optB88-vdW": 25.0, "RPBE": 0.0}], "agreement": {"margin": 25.0, "all methods but RPBE": {"on_each_member's_sign": {"agree": 0, "disagree": 0, "too_close_to_tell": 23}, "on_each_pair's_order": {"agree": 0, "disagree": 7, "too_close_to_tell": 246}}, "all methods": {"on_each_member's_sign": {"agree": 0, "disagree": 0, "too_close_to_tell": 23}, "on_each_pair's_order": {"agree": 0, "disagree": 7, "too_close_to_tell": 246}}, "r²SCAN+rVV10 against rev-vdW-DF2": {"on_each_member's_sign": {"agree": 1, "disagree": 0, "too_close_to_tell": 22}, "on_each_pair's_order": {"agree": 10, "disagree": 7, "too_close_to_tell": 236}, "mean_difference": 44.6, "mean_absolute_difference_as_percent_of_the_mean_size": null, "mean_absolute_difference_in_changes_between_members_as_percent_of_their_mean_size": null}, "optB88-vdW against rev-vdW-DF2": {"on_each_member's_sign": {"agree": 0, "disagree": 0, "too_close_to_tell": 23}, "on_each_pair's_order": {"agree": 0, "disagree": 0, "too_close_to_tell": 253}, "mean_difference": -9.78, "mean_absolute_difference_as_percent_of_the_mean_size": null, "mean_absolute_difference_in_changes_between_members_as_percent_of_their_mean_size": null}, "RPBE against rev-vdW-DF2": {"on_each_member's_sign": {"agree": 0, "disagree": 0, "too_close_to_tell": 23}, "on_each_pair's_order": {"agree": 0, "disagree": 0, "too_close_to_tell": 253}, "mean_difference": -10.9, "mean_absolute_difference_as_percent_of_the_mean_size": null, "mean_absolute_difference_in_changes_between_members_as_percent_of_their_mean_size": null}}}]}